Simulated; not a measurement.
{"formula": "Fr3Ca2I2Cl5", "space_group": "I4/mmm", "property": "orbital make-up of the electronic states", "method": {"name": "r²SCAN+rVV10, with Löwdin's projections of the states", "program": "our DFT code", "known_error": "In our tests on 61 crystals, our DFT code and VASP agreed within 0.05 eV on a centre and 1 point on a share nine times in ten, but another choice of orbitals often changes a share by 10 to 60% of itself, and typically moves a centre by 0.1 eV, or by 0.3 for an early metal's d and 0.7 for a metal's p."}, "notes": ["Our DFT code projects the states on free atoms' orbitals, made orthogonal by Löwdin's method, and our own script averages over energy, so counts and shares are approximate.", "A shell's centre is the mean energy of the middle 80% of its filled states, over all its element's atoms, and its marks are the means around their 10% and 90% points. Its count includes its share of the bonds, so a formally empty shell has one too.", "Energies are from the valence-band top, and states are counted down to −17 eV. A shell may have gaps between its marks, so its centre is a mean and needn't be a level. Weight in a distant band can pull a mark far out, and the centre too.", "The shares of the highest filled and the lowest empty state are means over any states that are degenerate with them. Those within 0.3 eV can differ, since a flatter band nearby can outweigh that state.", "The rest of the states lies in shells that aren't named, such as most elements' outer s, or in no orbital, as between the atoms. At the lowest empty state it is so large that the named shells are a poor description. Most metals' empty p shells aren't projected on, so their neighbours' counts and shares take in part of that weight.", "The empty d shell of Ca is projected on for the shares, and not for the counts.", "The d shell of Ca is wide enough to take in part of the neighbours' states, so its weight in the filled states can be too high.", "These states are calculated without spin–orbit coupling, which would split I 5p.", "The remaining notes are on the crystal's structure and ground state.", "Nearly all the compounds of Fr from which the hull is built are copies of like elements' compounds, so a missing competing phase is likelier than usual.", "The gap of a halide in r²SCAN+rVV10 is typically 25 to 35% too narrow, by our tests.", "With spin–orbit coupling a gap in r²SCAN+rVV10 is usually too narrow, so it needn't be nearer the real one than the gap without."], "structure": {"cell": {"a": 5.446, "c": 29.773}, "sites": [["Fr", "2a", 0, 0, 0], ["Fr", "4e", 0, 0, 0.1736], ["Ca", "4e", 0, 0, 0.4095], ["I", "4e", 0, 0, 0.3046], ["Cl", "2b", 0, 0, 0.5], ["Cl", "8g", 0, 0.5, 0.0883]], "relaxed_in": "r²SCAN+rVV10", "starting_structure": "a guess, made by putting other elements into another crystal's structure, with its cell estimated from like compounds, by learned potentials and a fit to DFT's volumes"}, "values": {"filled_shells": {"I 5p": {"electrons_per_atom": 5.7, "centre_eV": -0.41, "lower_mark_eV": -1.0, "upper_mark_eV": -0.1}, "Cl 3p": {"electrons_per_atom": 5.8, "centre_eV": -2.04, "lower_mark_eV": -2.9, "upper_mark_eV": -1.4}}, "shares_within_0.3_eV_of_the_valence_band_top_percent": {"I 5p": 93, "Cl 3p": 2, "Ca 3d": 1, "the rest": 4}, "shares_within_0.3_eV_of_the_conduction_band_bottom_percent": {"Ca 3d": 62, "Cl 3p": 1, "the rest": 37}, "shares_of_the_highest_filled_state_percent": {"I 5p": 95, "Ca 3d": 1, "Cl 3p": 1, "the rest": 3}, "shares_of_the_lowest_empty_state_percent": {"the rest": 100}}, "ground_state": {"method": "r²SCAN+rVV10", "program": "our DFT code", "energy_above_hull_meV_per_atom": 0, "magnetic_order": "none"}, "run_times": {"this_property": ["Our DFT code, r²SCAN+rVV10 single point with density of states, 2 runs (12 atoms, 5×5×5 k-mesh, 11×11×11 k-mesh for the density of states): 55 to 69 s each on 16 vCPUs (Intel Xeon).", "Of these, the runs added for the analysis of the shells (methods run: r²SCAN+rVV10) used 15 vCPU-minutes.", "Of these, the runs added for the analysis of the band edges (methods run: r²SCAN+rVV10) used 18 vCPU-minutes.", "A calculation may also rest on runs that weren't added for it."]}}